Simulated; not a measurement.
{"series": "Substitutes for W, and its vacancy, at the 1/2⟨111⟩ edge dislocation in W", "what_changes": "the defect", "about": "These values are gathered from the members' own records, and the series may have further members that aren't given here. A pair of members is compared in the methods that have both. The methods disagree on it if two put it in opposite orders, each by more than any stated margin, and it's otherwise too close to tell if one is within that margin. Signs are counted likewise. A percentage is null where the mean size is within the margin. Agreement between methods doesn't show that they're right.", "quantities": [{"quantity": "the binding energy at the best place found, in eV (positive for attraction)", "methods_and_checks": ["Plane-wave PAW DFT, on periodic arrays of dislocations 1 to 4 nm apart. PBEsol relaxed the structures, or RPBE those of Fe, Co and Ni, and the other methods are single points. This kind of calculation narrowly missed its check against measurements. r²SCAN gave 9 of 13 bindings within a factor of 1.5 (median error 18%), while H in Al, N in Fe, O in Ta and Ag in Al were 36 to 70% too weak. Differences between like cases had 13 of 16 signs right, but a median error of 53%, where 50% was allowed. That covers only the hosts Al, Fe, Ni, Cu, Ag, Ta and W."], "members": [{"member": "vacancy", "PBEsol": 2.3, "r²SCAN": 2.53, "RPBE": 2.2}, {"member": "Mg", "PBEsol": 0.87, "r²SCAN": 1.01, "RPBE": 0.92}, {"member": "Al", "PBEsol": 0.71, "r²SCAN": 0.83, "RPBE": 0.71}, {"member": "Si", "PBEsol": 1.4, "r²SCAN": 1.55, "RPBE": 1.4}, {"member": "P", "PBEsol": 1.96, "r²SCAN": 2.22, "RPBE": 1.94}, {"member": "S", "PBEsol": 2.16, "r²SCAN": 2.49, "RPBE": 2.13}, {"member": "Ar", "PBEsol": 2.61, "r²SCAN": 3.3, "RPBE": 2.92}, {"member": "Sc", "PBEsol": 1.0, "r²SCAN": 1.24, "RPBE": 1.09}, {"member": "Ti", "PBEsol": 0.21, "r²SCAN": 0.35, "RPBE": 0.29}, {"member": "V", "PBEsol": 0.42, "r²SCAN": 0.46, "RPBE": 0.37}, {"member": "Cr", "PBEsol": 0.94, "r²SCAN": 0.94, "RPBE": 0.85}, {"member": "Mn", "note": "Its record lists doubts.", "PBEsol": 1.37, "r²SCAN": 1.0, "RPBE": 1.12}, {"member": "Fe", "note": "Its record lists doubts.", "PBEsol": 1.42, "r²SCAN": 1.13, "RPBE": 1.16}, {"member": "Co", "PBEsol": 1.81, "r²SCAN": 1.48, "RPBE": 1.56}, {"member": "Ni", "PBEsol": 1.81, "r²SCAN": 1.96, "RPBE": 1.68}, {"member": "Cu", "PBEsol": 1.46, "r²SCAN": 1.62, "RPBE": 1.35}, {"member": "Zn", "PBEsol": 1.08, "r²SCAN": 1.22, "RPBE": 0.99}, {"member": "Ga", "PBEsol": 1.03, "r²SCAN": 1.16, "RPBE": 0.97}, {"member": "Ge", "PBEsol": 1.24, "r²SCAN": 1.39, "RPBE": 1.21}, {"member": "Y", "PBEsol": 2.13, "r²SCAN": 2.48, "RPBE": 2.21}, {"member": "Zr", "PBEsol": 1.17, "r²SCAN": 1.4, "RPBE": 1.2}, {"member": "Nb", "PBEsol": 0.43, "r²SCAN": 0.55, "RPBE": 0.44}, {"member": "Mo", "PBEsol": 0.13, "r²SCAN": 0.12, "RPBE": 0.12}, {"member": "Ru", "PBEsol": 1.25, "r²SCAN": 1.35, "RPBE": 1.21}, {"member": "Rh", "PBEsol": 1.48, "r²SCAN": 1.63, "RPBE": 1.42}, {"member": "Pd", "PBEsol": 1.3, "r²SCAN": 1.43, "RPBE": 1.23}, {"member": "Ag", "PBEsol": 1.23, "r²SCAN": 1.39, "RPBE": 1.31}, {"member": "In", "PBEsol": 1.5, "r²SCAN": 1.61, "RPBE": 1.55}, {"member": "Sn", "PBEsol": 1.61, "r²SCAN": 1.69, "RPBE": 1.64}, {"member": "Sb", "PBEsol": 1.79, "r²SCAN": 1.89, "RPBE": 1.82}, {"member": "Hf", "PBEsol": 0.98, "r²SCAN": 1.15, "RPBE": 1.04}, {"member": "Ta", "PBEsol": 0.35, "r²SCAN": 0.43, "RPBE": 0.37}, {"member": "Re", "PBEsol": 0.53, "r²SCAN": 0.53, "RPBE": 0.52}, {"member": "Os", "PBEsol": 1.11, "r²SCAN": 1.18, "RPBE": 1.1}, {"member": "Ir", "PBEsol": 1.48, "r²SCAN": 1.62, "RPBE": 1.46}, {"member": "Pt", "PBEsol": 1.46, "r²SCAN": 1.6, "RPBE": 1.42}, {"member": "Au", "PBEsol": 1.42, "r²SCAN": 1.56, "RPBE": 1.47}, {"member": "Bi", "PBEsol": 2.49, "r²SCAN": 2.65, "RPBE": 2.53}], "agreement": {"margin": 0.03, "all methods": {"on_each_member's_sign": {"agree": 38, "disagree": 0}, "on_each_pair's_order": {"agree": 624, "disagree": 39, "too_close_to_tell": 40}}, "r²SCAN against PBEsol": {"on_each_member's_sign": {"agree": 38, "disagree": 0}, "on_each_pair's_order": {"agree": 637, "disagree": 29, "too_close_to_tell": 37}, "mean_difference": 0.118, "mean_absolute_difference_as_percent_of_the_mean_size": 13.1, "mean_absolute_difference_in_changes_between_members_as_percent_of_their_mean_size": 24.3}, "RPBE against PBEsol": {"on_each_member's_sign": {"agree": 38, "disagree": 0}, "on_each_pair's_order": {"agree": 645, "disagree": 20, "too_close_to_tell": 38}, "mean_difference": -0.0189, "mean_absolute_difference_as_percent_of_the_mean_size": 5.5, "mean_absolute_difference_in_changes_between_members_as_percent_of_their_mean_size": 15.7}}}]}